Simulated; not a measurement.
{"formula": "MgGa2Te4", "space_group": "I422", "property": "lattice thermal conductivity", "of": {"temperature_K": 300}, "method": {"name": "harmonic phonons by finite displacements in r²SCAN+rVV10", "program": "Our DFT code for the forces and phonopy 4.13 for the interpolation, with our own scripts for the force constants and sums", "known_error": "In our tests of r²SCAN, 11 of 136 crystals with a measured structure had an imaginary mode, and in 7 crystals whose lowest mode was at 20i to 73i cm⁻¹, VASP's lay within 9 cm⁻¹ of it."}, "notes": ["In a metal an imaginary mode can depend on the functional: in our test on a compound without moments, one of about 70i cm⁻¹ in r²SCAN was a real 75 in PBEsol.", "The k-points can move a metal's low modes far: in our tests a denser mesh raised one by half in one metal, and made a large imaginary one real in another.", "The values leave out spin–orbit coupling."], "caution": "Some of these results are doubtful; see the notes after them.", "structure": {"cell": {"a": 7.878, "c": 6.623}, "sites": [["Mg", "2a", 0, 0, 0], ["Ga", "4c", 0, 0.5, 0], ["Te", "8j", 0.1835, 0.6835, 0.25]], "relaxed_in": "r²SCAN+rVV10", "starting_structure": "a guess, made by putting other elements into another crystal's structure, and relaxing or resizing it with learned potentials"}, "values": {"conductivity_W_per_m_K": null}, "ground_state": {"method": "r²SCAN+rVV10", "program": "our DFT code", "energy_above_hull_meV_per_atom": 172, "magnetic_order": "none"}, "notes_on_the_results": {"notes": ["No conductivity was calculated, since the Boltzmann equation needs every phonon to be real.", "With so small a gap the electrons are smeared by 0.15 eV, as a metal's are, which can put some of them across it.", "There are imaginary modes at 4 of the 4 wavevectors that were calculated. The lowest calculated mode is 116i cm⁻¹ at Γ. It has 94% of its kinetic energy on Mg, and moves the atoms mostly along c. Mg moves furthest. So the crystal, as calculated, would distort at 0 K, unless zero-point motion prevents it. Heat can make such a structure stable, which harmonic phonons can't show.", "The remaining notes are on the crystal's structure and ground state.", "The crystal lies 172 meV per atom above another structure of this formula, one built by analogy with a form of ZnGa₂Te₄, in space group I-4.", "In r²SCAN+rVV10, a gap as narrow as this crystal's is often half the real one, or less."]}, "run_times": {"this_property": ["Our DFT code, r²SCAN+rVV10 single point (7 atoms, 8×8×8 k-mesh): 37 s on 4 vCPUs (Intel Xeon).", "Our DFT code, r²SCAN+rVV10 single point, 29 runs: from 26 s (7 atoms, 8×8×8 k-mesh) to 2.2 min (14 atoms, 256 k-points) on 16 vCPUs (Intel Xeon), summing to 30 min.", "phonopy, phonon spectrum and thermal properties from given force constants (7 atoms): 1 s on 4 vCPUs (AMD EPYC).", "phonopy, phonon density of states from given force constants (7 atoms): 2 s on 4 vCPUs (AMD EPYC).", "Together these used 8.1 vCPU-hours."]}}